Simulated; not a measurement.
{"material": "I-4 Zr₃Te(110) on I4/mmm Ba₄Sb₂O(001)", "family": "metals on semiconductors and insulators", "design": {"substrate": "Ba4Sb2O", "film": "Zr3Te", "fit": 1}, "method": "One abrupt interface between two stoichiometric slabs in vacuum, at 0 K, with the film strained to the substrate. Indices are on the axes of each space group's standard setting. Each crystal was relaxed beforehand in r²SCAN+rVV10 in VASP. The learned potential PET-MAD ranked its faces and endings, and with D3 chose the arrangement, and but for magnetic metals and some other magnets set the film's thinning and inner displacements and each slab's far face, which DFT holds as they are. r²SCAN+rVV10 in our DFT code (PAW, 480 eV, dipole correction) relaxed up to 6 Å on each side of the interface, and the same atoms of each slab alone, for up to three pairs of endings. The values are those of the pair with the highest work of separation less the cost of its two cuts, which is the potential's less what the bare slabs gain in DFT. Band edges are those of the unstrained bulk crystals in HSE06, plus any spin–orbit shift from r²SCAN in VASP, lined up by the atoms' potentials in each slab's middle, and followed to the interface along any field there.", "check_against_measurements": {"summary": "The barriers were compared with published measurements on 249 pairs, whatever face was measured and with a pair's two barriers related by its measured gap, and were 0.45 eV off for electrons and 0.53 for holes (root mean square), with the largest misses on wide gaps. Their differences between two substrates under one metal beat predicting none, though for electrons only narrowly without the gaps of over 5 eV, but those between two metals on one substrate didn't: they were 0.44 eV off against 0.38, though 70% of those measured at 0.2 eV or more had the right sign. The works were compared with those of 62 pairs, mostly from liquid drops on ceramics or glass and then raised by 28% (the median by which the solid metals' calculated surface energies exceed their liquids' measured surface tensions), and were 0.76 J/m² too high on average, most of all on nitrides, SiC and diamond, and their differences were worse than predicting none (1.04 against 0.54 J/m²). The dipole is unchecked. Where two metals' barriers were calculated to differ by 0.65 eV or more, the measured difference was typically a third of that, so a ranking of metals is the calculation's, and may not hold in real contacts. The 25 electron barriers that were calculated at 0.6 eV or less, with 1.5 eV or more for holes, were 0.5 eV too low on average. About a fifth of the library was added after this comparison: most of its magnets, ordered alloys and semimetals, every crystal of over 24 atoms, and those with Pr, Nd or a noble gas. Eleven electron barriers with those metals, seven of them Cr's, were then 0.77 eV off, or 0.43 without Cr on BN, which was 2.2 eV too low. Three more were stopped unfinished.", "properties": {"electron barrier": {"bar": "missed, with an error in a change of substrate of 0.63 eV, against a bar of 0.40 and 1.31 for predicting no change", "least_change_taken_as_resolved": "0.65 eV"}, "hole barrier": {"bar": "missed, with an error in a change of substrate of 0.80 eV, against a bar of 0.40 and 1.71 for predicting no change", "least_change_taken_as_resolved": "0.8 eV"}}, "failed": {"a barrier's change between two metals on one substrate": "an error of 0.44 eV, against a bar of 0.40 and 0.38 for predicting no change", "work of separation": "an error in a change of 1.04 J/m², against a bar of 0.45 and 0.54 for predicting no change"}}, "known_limit": "Against measurements of liquid metals on crystals with a gap, this method's works of separation did worse than predicting no change. They are those of ideal, clean faces, and can be many times the measured ones, above all on diamond, SiC and nitrides. Our DFT code often warns that a k-mesh, which is shifted off Γ, lacks the crystal's symmetry. For 107 bulk crystals with that warning, the HSE06 gaps were within 0.1 eV of VASP's. Its effect on the slabs is untested.", "warnings": ["Nothing tests how far the two crystals would react in time, or whether this interface could be grown. Other faces, endings or oxygen contents can give very different values."], "caution": "Some of these results are doubtful; see the notes after them.", "substrate": {"formula": "Ba4Sb2O", "space_group": "I4/mmm", "lattice_lengths_A": [5.251, 5.251, 18.231], "face": "(001)", "cells_in_the_ending": 1, "outer_planes_before_relaxing": "Ba, Sb at 0.6 Å", "on_the_relaxed_bare_face": "each element's outermost atom lies at a depth of 0.0 Å for Ba, 0.5 Å for Sb and 2.6 Å for O", "hse06_gap_eV": 0.96, "r2scan_rvv10_gap_without_spin_orbit_coupling_eV": 0.91, "spin_orbit_coupling_included": true, "bare_ionisation_energy_eV": 3.44, "bare_electron_affinity_eV": 2.49}, "film": {"formula": "Zr3Te", "space_group": "I-4", "lattice_lengths_A": [11.365, 11.365, 5.649], "face": "(110)", "cells_in_the_ending": 1, "outer_planes_before_relaxing": "Zr, Zr₂ at 1.3 Å, Zr₂ at 1.7 Å, Zr at 3.0 Å", "on_the_relaxed_bare_face": "each element's outermost atom lies at a depth of 0.0 Å for Zr and 3.3 Å for Te", "note": "The lattice lengths are the unstrained crystal's, and the bare levels the strained film's.", "bare_work_function_eV": 3.59}, "fit": "3 cells of Zr₃Te(110) on 5 of Ba₄Sb₂O(001), with [1-1-3] along [2-10], in 137.9 Å² and 201 atoms; the film is strained by +3.3% and −2.0% in the plane and −0.5% along its normal", "values": {"electron_barrier_eV": 0.07, "hole_barrier_eV": 0.89, "work_of_separation_J_per_m2": 1.31, "shortest_distance_across_A": 2.83, "interface_dipole_eV": 1.04}, "standard_errors": {"electron_barrier_eV": 0.2, "hole_barrier_eV": 0.2, "interface_dipole_eV": 0.2}, "definitions": {"electron_barrier_eV": "The substrate's conduction edge less the Fermi level.", "hole_barrier_eV": "The Fermi level less the substrate's valence edge.", "work_of_separation_J_per_m2": "The energy to part the interface into two relaxed slabs, with the film still strained.", "shortest_distance_across_A": "The shortest distance between an atom of the substrate and one of the film.", "interface_dipole_eV": "How far joining raises the film's levels against the substrate's, from where a common vacuum level puts them.", "standard_errors": "Rough allowances for tied endings, a field in a slab, charge in r²SCAN's bands or a semimetal's gap on the k-mesh. They aren't statistical, and leave out the method's own error."}, "search": ["the learned potential PET-MAD, with D3's dispersion, relaxed 48 placings of 3 pairs of endings, and has a work of separation of 1.44 J/m² for this one", "Ba₄Sb₂O ends, before relaxing and in one cell of its face, in Ba, Sb at 0.6 Å", "Zr₃Te ends, before relaxing and in one cell of its face, in Zr, Zr₂ at 1.3 Å, Zr₂ at 1.7 Å, Zr at 3.0 Å"], "other_endings": ["in the same DFT with Zr₃Te ending in Zr₂, ZrTe at 0.6 Å, Te at 1.2 Å, Zr at 1.8 Å, which ranks 0.09 J/m² behind: electron barrier 0.05 eV, hole barrier 0.91 eV, dipole +0.75 eV and work of separation 1.14 J/m², with a bare work function of 3.28 eV for Zr₃Te and Zr–Sb nearest across (its joined cell's furthest atom, of Zr, moved 0.47 Å; less sure, for charge in r²SCAN's own bands)", "in the same DFT with Zr₃Te ending in Te, ZrTe at 0.6 Å, Zr₂ at 1.1 Å, Zr₂ at 2.8 Å, which ranks 0.81 J/m² behind: electron barrier 0.18 eV, hole barrier 0.78 eV, dipole +1.13 eV and work of separation 0.50 J/m², with a bare work function of 3.80 eV for Zr₃Te and Te–Ba nearest across (its joined cell's furthest atom, of Ba, moved 0.56 Å)"], "bonding": "shortest distance across 2.83 Å (Zr–Sb, the film's atom first); contacts within 1.17 times their covalent radii and 0.7 Å of both atoms' shortest: Zr–Sb 6.5 per nm² at 2.83–3.38 Å, Zr–Ba 8.0 per nm² at 3.28–3.90 Å", "structure": {"cell_A": [[5.251, 10.503, 0.0], [-10.503, 5.251, 0.0], [0.0, 0.0, 56.0]], "symbols": "Ba Sb Ba Ba O Sb Ba Ba Sb Ba Ba O Sb Ba Ba Sb Ba Ba O Sb Ba Ba Sb Ba Ba O Sb Ba Ba Sb Ba Ba O Sb Ba Ba Sb Ba Ba O Sb Ba Ba Sb Ba Ba O Sb Ba Ba Sb Ba Ba O Sb Ba Ba Sb Ba Ba O Sb Ba Ba Sb Ba Ba O Sb Ba Ba Sb Ba Ba O Sb Ba Ba Sb Ba Ba O Sb Ba Ba Sb Ba Ba O Sb Ba Ba Sb Ba Ba O Sb Ba Ba Sb Ba Ba O Sb Ba Te Te Zr Zr Zr Zr Zr Zr Te Te Zr Zr Zr Zr Zr Zr Te Te Zr Zr Zr Zr Zr Zr Te Te Zr Zr Zr Zr Zr Zr Te Te Zr Zr Zr Zr Zr Zr Te Te Zr Zr Zr Zr Zr Zr Te Te Zr Zr Zr Zr Zr Zr Te Te Zr Zr Zr Zr Zr Zr Te Te Zr Zr Zr Zr Zr Zr Te Te Zr Zr Zr Zr Zr Zr Te Te Zr Zr Zr Zr Zr Zr Te Te Zr Zr Zr Zr Zr Zr", "substrate_atoms": 105, "positions_from_the_learned_potential_A": [[-0.0, 10.51, 7.19], [-2.62, 7.88, 7.76], [-2.63, 5.25, 10.18], [-5.25, 7.88, 10.18], [-5.25, 5.25, 9.83], [-2.63, 7.88, 12.81], [-5.25, 5.25, 13.41], [-2.63, 7.88, 16.31], [-0.0, 10.5, 16.91], [-5.25, 7.88, 19.42], [-2.63, 5.25, 19.42], [-2.63, 7.88, 19.42], [-5.25, 5.25, 21.93], [-2.63, 7.88, 22.53], [-0.0, 10.5, 25.43], [-2.63, 7.88, 26.03], [-2.62, 5.28, 28.55], [-5.24, 7.84, 28.71], [-5.27, 5.25, 28.66], [-2.61, 7.73, 31.39], [-5.35, 4.87, 31.58], [-5.25, 5.25, 7.19], [-2.62, 13.13, 7.76], [-2.63, 10.5, 10.18], [-5.25, 13.13, 10.18], [-5.25, 10.5, 9.83], [-2.63, 13.13, 12.81], [-5.25, 10.5, 13.41], [-2.63, 13.13, 16.31], [-5.25, 5.25, 16.91], [-5.25, 13.13, 19.42], [-2.63, 10.5, 19.42], [-2.63, 13.13, 19.42], [-5.25, 10.5, 21.93], [-2.63, 13.13, 22.53], [-5.25, 5.25, 25.43], [-2.63, 13.13, 26.03], [-2.62, 10.52, 28.51], [-5.23, 13.17, 28.53], [-5.25, 10.46, 28.67], [-2.71, 13.13, 31.13], [-5.16, 10.61, 31.41], [-5.25, 10.51, 7.19], [-7.88, 7.88, 7.76], [-7.88, 5.25, 10.18], [0.0, 2.63, 10.18], [-10.5, 5.25, 9.83], [-7.88, 7.88, 12.81], [-10.5, 5.25, 13.41], [-7.88, 7.88, 16.31], [-5.25, 10.5, 16.91], [-0.0, 2.63, 19.42], [-7.88, 5.25, 19.42], [-7.88, 7.88, 19.42], [-10.5, 5.25, 21.93], [-7.88, 7.88, 22.53], [-5.25, 10.5, 25.43], [-7.88, 7.88, 26.03], [-7.87, 5.22, 28.49], [-0.02, 2.65, 28.44], [-10.46, 5.29, 28.62], [-7.72, 7.99, 32.15], [-0.02, 0.13, 31.52], [-0.0, 0.0, 7.19], [2.63, 7.88, 7.76], [2.62, 5.25, 10.18], [0.0, 7.88, 10.18], [0.01, 5.25, 9.83], [2.63, 7.88, 12.81], [0.0, 5.25, 13.41], [2.63, 7.88, 16.31], [5.25, 10.5, 16.91], [0.0, 7.88, 19.42], [2.63, 5.25, 19.42], [2.63, 7.88, 19.42], [0.0, 5.25, 21.93], [2.63, 7.88, 22.53], [5.25, 10.5, 25.43], [2.63, 7.88, 26.03], [2.64, 5.3, 28.42], [-0.04, 7.88, 28.54], [0.05, 5.24, 28.65], [2.65, 7.9, 30.84], [0.19, 5.38, 31.58], [-0.0, 5.25, 7.19], [-2.62, 2.63, 7.76], [2.62, 10.5, 10.18], [-5.25, 2.63, 10.18], [0.01, 10.5, 9.83], [-2.63, 2.63, 12.81], [0.0, 10.5, 13.41], [-2.63, 2.63, 16.31], [-0.0, 5.25, 16.91], [-5.25, 2.63, 19.42], [2.63, 10.5, 19.42], [-2.63, 2.63, 19.42], [0.0, 10.5, 21.93], [-2.63, 2.63, 22.53], [-0.0, 5.25, 25.43], [-2.63, 2.63, 26.03], [2.62, 10.49, 28.45], [-0.01, 13.11, 28.47], [-0.03, 10.49, 28.63], [-2.59, 2.61, 30.75], [0.06, 10.49, 31.56], [-7.79, 8.31, 48.81], [-1.33, 4.19, 48.26], [-7.35, 5.54, 47.87], [-1.45, 7.09, 47.53], [-4.06, 4.72, 47.27], [-4.33, 7.71, 45.89], [-7.73, 7.92, 45.77], [-0.32, 4.78, 45.46], [-6.14, 5.52, 45.27], [-1.66, 7.26, 44.69], [-3.5, 4.87, 44.19], [-6.91, 3.85, 42.95], [-6.11, 7.31, 42.85], [-3.25, 8.29, 42.53], [-0.54, 5.98, 42.41], [-3.88, 4.75, 41.2], [-6.79, 5.57, 40.64], [-2.16, 6.85, 40.1], [-8.13, 8.04, 39.96], [-0.59, 4.46, 39.68], [-4.93, 7.57, 39.49], [-3.45, 5.15, 37.91], [-6.77, 5.33, 37.74], [-1.12, 7.38, 37.36], [-6.99, 8.16, 37.25], [-0.75, 4.61, 36.69], [-4.35, 7.53, 36.19], [-7.76, 6.45, 34.84], [-5.18, 4.69, 35.03], [-2.41, 5.7, 34.55], [-1.61, 8.51, 34.25], [-4.88, 7.7, 33.44], [-6.04, 3.06, 48.81], [-4.83, 14.69, 48.26], [-0.35, 10.79, 47.87], [0.3, 1.84, 47.53], [2.94, 9.98, 47.27], [-2.58, 2.46, 45.89], [-0.73, 13.17, 45.77], [-9.07, 4.78, 45.46], [0.87, 10.77, 45.27], [0.09, 2.01, 44.69], [3.5, 10.12, 44.19], [0.09, 9.1, 42.95], [0.89, 12.57, 42.85], [-1.49, 3.03, 42.53], [-9.29, 5.98, 42.41], [3.12, 10.0, 41.2], [0.21, 10.82, 40.64], [-0.41, 1.6, 40.1], [-1.13, 13.29, 39.96], [-4.09, 14.96, 39.68], [-3.18, 2.32, 39.49], [3.59, 10.38, 37.94], [0.17, 10.56, 37.73], [0.65, 2.11, 37.36], [-5.23, 2.9, 37.35], [-4.14, 15.07, 36.68], [-2.59, 2.25, 36.32], [-0.74, 11.78, 34.99], [1.74, 9.94, 34.97], [-0.7, 0.41, 34.81], [0.33, 3.18, 34.36], [-2.9, 2.47, 33.55], [0.96, 8.31, 48.81], [-3.08, 9.44, 48.26], [1.4, 5.54, 47.87], [-3.2, 12.34, 47.53], [-5.81, 9.98, 47.27], [-6.08, 12.96, 45.89], [1.02, 7.92, 45.77], [-2.07, 10.03, 45.46], [2.62, 5.52, 45.27], [-3.41, 12.52, 44.69], [-5.25, 10.12, 44.19], [1.84, 3.85, 42.95], [2.64, 7.31, 42.85], [-5.0, 13.54, 42.53], [-2.29, 11.23, 42.41], [-5.63, 10.0, 41.2], [1.96, 5.57, 40.64], [-3.91, 12.1, 40.1], [0.62, 8.04, 39.96], [-2.34, 9.71, 39.68], [-6.68, 12.82, 39.49], [-5.2, 10.39, 37.9], [1.91, 5.3, 37.72], [-2.84, 12.61, 37.34], [1.77, 8.16, 37.35], [-2.48, 9.84, 36.72], [-6.12, 12.76, 36.27], [0.98, 6.57, 35.0], [-7.08, 9.91, 34.82], [-4.24, 10.93, 34.75], [-3.21, 13.71, 34.12], [3.7, 7.78, 33.54]], "relaxed_positions_A": [[-0.0, 10.51, 7.19], [-2.62, 7.88, 7.76], [-2.63, 5.25, 10.18], [-5.25, 7.88, 10.18], [-5.25, 5.25, 9.83], [-2.63, 7.88, 12.81], [-5.25, 5.25, 13.41], [-2.63, 7.88, 16.31], [0.0, 10.5, 16.91], [-5.25, 7.88, 19.42], [-2.63, 5.25, 19.42], [-2.63, 7.88, 19.42], [-5.25, 5.25, 21.93], [-2.63, 7.88, 22.53], [0.0, 10.5, 25.43], [-2.63, 7.88, 26.03], [-2.62, 5.29, 28.48], [-5.24, 7.86, 28.71], [-5.27, 5.28, 28.26], [-2.62, 7.83, 31.34], [-5.35, 4.91, 31.69], [-5.25, 5.25, 7.19], [-2.62, 13.13, 7.76], [-2.63, 10.5, 10.18], [-5.25, 13.13, 10.18], [-5.25, 10.5, 9.83], [-2.63, 13.13, 12.81], [-5.25, 10.5, 13.41], [-2.63, 13.13, 16.31], [-5.25, 5.25, 16.91], [-5.25, 13.13, 19.42], [-2.63, 10.5, 19.42], [-2.63, 13.13, 19.42], [-5.25, 10.5, 21.93], [-2.63, 13.13, 22.53], [-5.25, 5.25, 25.43], [-2.63, 13.13, 26.03], [-2.6, 10.52, 28.48], [-5.22, 13.17, 28.45], [-5.24, 10.47, 28.39], [-2.67, 13.18, 31.11], [-5.09, 10.7, 31.44], [-5.25, 10.51, 7.19], [-7.88, 7.88, 7.76], [-7.88, 5.25, 10.18], [0.0, 2.63, 10.18], [-10.5, 5.25, 9.83], [-7.88, 7.88, 12.81], [-10.5, 5.25, 13.41], [-7.88, 7.88, 16.31], [-5.25, 10.5, 16.91], [0.0, 2.63, 19.42], [-7.88, 5.25, 19.42], [-7.88, 7.88, 19.42], [-10.5, 5.25, 21.93], [-7.88, 7.88, 22.53], [-5.25, 10.5, 25.43], [-7.88, 7.88, 26.03], [-7.87, 5.24, 28.46], [-0.01, 2.66, 28.42], [-10.46, 5.29, 28.19], [-7.74, 7.99, 32.15], [0.03, 0.14, 31.63], [-0.0, 0.0, 7.19], [2.63, 7.88, 7.76], [2.62, 5.25, 10.18], [0.0, 7.88, 10.18], [0.01, 5.25, 9.83], [2.63, 7.88, 12.81], [0.0, 5.25, 13.41], [2.63, 7.88, 16.31], [5.25, 10.5, 16.91], [0.0, 7.88, 19.42], [2.63, 5.25, 19.42], [2.63, 7.88, 19.42], [0.0, 5.25, 21.93], [2.63, 7.88, 22.53], [5.25, 10.5, 25.43], [2.63, 7.88, 26.03], [2.63, 5.28, 28.42], [-0.03, 7.89, 28.48], [0.02, 5.27, 28.17], [2.65, 7.91, 30.8], [0.18, 5.46, 31.77], [-0.0, 5.25, 7.19], [-2.62, 2.63, 7.76], [2.62, 10.5, 10.18], [-5.25, 2.63, 10.18], [0.01, 10.5, 9.83], [-2.63, 2.63, 12.81], [0.0, 10.5, 13.41], [-2.63, 2.63, 16.31], [0.0, 5.25, 16.91], [-5.25, 2.63, 19.42], [2.63, 10.5, 19.42], [-2.63, 2.63, 19.42], [0.0, 10.5, 21.93], [-2.63, 2.63, 22.53], [0.0, 5.25, 25.43], [-2.63, 2.63, 26.03], [2.63, 10.51, 28.4], [-0.01, 13.12, 28.45], [-0.01, 10.5, 28.15], [-2.56, 2.65, 30.75], [0.11, 10.46, 31.72], [-7.75, 8.27, 48.83], [-1.29, 4.15, 48.28], [-7.31, 5.5, 47.89], [-1.41, 7.05, 47.56], [-4.02, 4.69, 47.29], [-4.29, 7.67, 45.92], [-7.69, 7.88, 45.79], [-0.28, 4.74, 45.48], [-6.1, 5.48, 45.29], [-1.62, 7.23, 44.72], [-3.46, 4.83, 44.22], [-6.87, 3.81, 42.97], [-6.07, 7.27, 42.87], [-3.21, 8.25, 42.55], [-0.5, 5.94, 42.44], [-3.84, 4.71, 41.22], [-6.75, 5.53, 40.66], [-2.12, 6.81, 40.12], [-8.09, 8.0, 39.98], [-0.55, 4.42, 39.7], [-4.89, 7.53, 39.51], [-3.47, 5.08, 37.97], [-6.82, 5.24, 37.7], [-1.13, 7.32, 37.38], [-7.02, 8.09, 37.26], [-0.77, 4.53, 36.73], [-4.41, 7.44, 36.21], [-7.8, 6.41, 34.83], [-5.24, 4.56, 35.05], [-2.45, 5.56, 34.65], [-1.71, 8.45, 34.25], [-4.89, 7.81, 33.44], [-6.0, 3.02, 48.83], [-4.79, 14.65, 48.28], [-0.31, 10.75, 47.89], [0.34, 1.8, 47.56], [2.98, 9.94, 47.29], [-2.54, 2.42, 45.92], [-0.69, 13.13, 45.79], [-9.03, 4.74, 45.48], [0.91, 10.73, 45.29], [0.13, 1.97, 44.72], [3.54, 10.08, 44.22], [0.13, 9.06, 42.97], [0.93, 12.53, 42.87], [-1.45, 3.0, 42.55], [-9.25, 5.94, 42.44], [3.16, 9.96, 41.22], [0.25, 10.78, 40.66], [-0.37, 1.56, 40.12], [-1.09, 13.25, 39.98], [-4.05, 14.92, 39.7], [-3.14, 2.28, 39.51], [3.56, 10.32, 37.99], [0.14, 10.47, 37.74], [0.64, 2.05, 37.38], [-5.22, 2.81, 37.37], [-4.2, 15.0, 36.69], [-2.58, 2.2, 36.36], [-0.76, 11.7, 35.03], [1.67, 9.9, 35.02], [-0.77, 0.32, 34.81], [0.24, 3.13, 34.36], [-2.87, 2.44, 33.56], [1.0, 8.27, 48.83], [-3.04, 9.4, 48.28], [1.44, 5.5, 47.89], [-3.16, 12.3, 47.56], [-5.77, 9.94, 47.29], [-6.04, 12.92, 45.92], [1.06, 7.88, 45.79], [-2.03, 9.99, 45.48], [2.66, 5.48, 45.29], [-3.37, 12.48, 44.72], [-5.21, 10.08, 44.22], [1.88, 3.81, 42.97], [2.68, 7.27, 42.87], [-4.96, 13.5, 42.55], [-2.25, 11.19, 42.44], [-5.59, 9.96, 41.22], [2.0, 5.53, 40.66], [-3.87, 12.06, 40.12], [0.66, 8.0, 39.98], [-2.3, 9.67, 39.7], [-6.64, 12.78, 39.51], [-5.24, 10.32, 37.95], [1.89, 5.24, 37.74], [-2.86, 12.54, 37.36], [1.78, 8.09, 37.37], [-2.54, 9.74, 36.76], [-6.12, 12.69, 36.26], [0.94, 6.53, 35.03], [-7.14, 9.86, 34.82], [-4.29, 10.77, 34.78], [-3.05, 13.7, 34.17], [3.5, 7.77, 33.54]], "largest_force_eV_per_A": 0.051}, "notes_on_the_results": {"warnings": ["The Fermi level has reached r²SCAN's own conduction band, whose carriers hold it back, so the barriers are less sure. The edges are read just behind the relaxed atoms."]}, "run_times": ["structure search with the learned potential PET-MAD and D3 (201 atoms): 372 s on 16 vCPUs (AMD EPYC).", "r²SCAN+rVV10 potentials and edges of a bulk crystal in our DFT code (7 atoms): 7 s on 16 vCPUs (AMD EPYC).", "HSE06 band edges of a bulk crystal in our DFT code (7 atoms): 7 s on 16 vCPUs (AMD EPYC).", "r²SCAN+rVV10 relaxation of a slab in our DFT code, 7 runs (96 to 201 atoms): 127 to 3,014 s each on 16 vCPUs (AMD EPYC, Intel Xeon).", "r²SCAN+rVV10 single point of a slab in our DFT code, 7 runs (96 to 201 atoms): 31 to 413 s each on 16 vCPUs (AMD EPYC, Intel Xeon)."]}